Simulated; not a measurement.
{"reaction": "Rh(C2H4)Cp + Si2H6 → Rh(C2H4)(SiH3)2Cp", "what": "Oxidative addition in the gas: the metal inserts into the Si–SiH3 bond of Si2H6.", "abbreviations": {"Cp": "cyclopentadienyl, C5H5"}, "about": "One reaction of two uncharged molecules in the gas. The first is a precursor for atomic layer or chemical vapour deposition, a fragment of one or the product of its earlier exchanges, and the other a co-reactant, etchant, by-product or radical that it may meet. Such reactions run where doses overlap, and are only analogues of those on a surface. The reaction was listed by rule, so the same pair may react faster in another way, and its molecules may never have been made. Each is taken as a monomer, though some, such as BH3 and many of Al's, dimerise. Formulas show which atoms are joined, and no multiple bonds.", "method": {"program": "PySCF 2.15.1, in Gaussian basis sets with density fitting. Elements beyond Kr have scalar-relativistic core potentials, and lighter ones no relativity.", "search": "The learned potential OrbMol-v2 searched each molecule's shapes, conformers and spins. It sought the path from random guesses with the bonds half made, and by drawing the free molecules together, and followed each saddle down on both sides. Isomers of one complex are taken to interconvert freely.", "structures": "The lowest few forms of each molecule and the lowest path's saddles were relaxed in ωB97X-D3(BJ), in def2-TZVP with def2-SVP on C and H. So were that path's intermediates, and the reactants' complex and the deepest one where the potential binds them by over 34 kJ/mol, in one whole spin. That functional also gave the harmonic vibrations (by finite differences), the dipoles, the Mayer bond orders and the Hirshfeld charges, whose free atoms are spherical, spin-restricted Hartree–Fock ones.", "energies": "Single points on those structures in def2-TZVPD, with no counterpoise correction. ωB97M-V is the main method, and each molecule has the spin that is lowest in it. Open shells are unrestricted, and so is a singlet saddle, pair's complex or molecule with a partly filled d shell, where ωB97X-D3(BJ) finds that lower. Those states were tested for stability only in that functional, from which the others start. The d⁰ molecules of Cr, Ru and Os were tested too, unless a doubt says otherwise, but are taken as open shells only where all four functionals prefer that by 8 kJ/mol or more, since exact exchange favours it. Other singlet molecules are restricted and untested. r²SCAN has no exact exchange, and usually puts barriers too low. Spin–orbit coupling is left out, but for the levels of free O, OH and halogen atoms, which are from separate first-order PBE0 runs in our DFT code.", "thermal_terms": "Ideal gases at 1 bar, of rigid rotors with unscaled harmonic vibrations, each in one conformer. The entropy of modes under about 100 cm⁻¹ is damped by Grimme's formula. All the methods share these terms."}, "known_errors": ["Against measurements on small molecules, ωB97M-V missed three of our five marks. Its reaction enthalpies are off by 7 kJ/mol on average (8%) in 27 cases with no transition metal, which passed, and by 20 (24%) in 14 with one, which missed. Its 16 rates of abstraction are off threefold on average, which passed. Its 12 other rates are off twentyfold, and their changes between like cases by 106%, which missed. The worst are its only two of transition metals: Ti(NMe2)4 with NH3 is ten million times too slow, for no known reason, and Fe(CO)4 with H2, which changes spin, 20,000 times too fast. Its 20 activation energies are off by 7 kJ/mol (42%), which missed. In that order CCSD(T), which lacks that Ti case, is off by 6%, 16%, elevenfold, eightfold and 21%. Four more cases have no calculated rate. Nearly all the rates are of silanes and germanes, and none is of Mo, W, Ru, Rh or Ir, nor of an exchange between centres, a silylation, an addition to an oxo or a transfer of O.", "In 47 random cases with a rate, most of them small, a separate search from other random starts gave one over ten times higher in 1 (2%), by 300,000 times, and over ten times lower in 2.", "DFT refines only the potential's lowest saddle for a stage, unless that fails. "], "molecules": {"Rh(C2H4)Cp": {"spin": "singlet", "other_spins_over_it_kJ_mol": {"triplet": {"ωB97M-V": 27.5, "PW6B95-D3(BJ)": 28.3, "PBE0-D3(BJ)": 26.4, "r²SCAN-D4": 26.0}}, "charges_e": ["Rh +0.31"], "dipole_D": 0.88, "symmetry_number": 1}, "Si2H6": {"spin": "singlet", "reacting_bonds": ["Si–Si 2.33 Å, order 0.95"], "charges_e": ["Si +0.20"], "dipole_D": 0.0, "symmetry_number": 6}, "Rh(C2H4)(SiH3)2Cp": {"spin": "singlet", "reacting_bonds": ["Rh–Si 2.31 Å, order 0.81"], "charges_e": ["Rh +0.27"], "dipole_D": 3.67, "symmetry_number": 1}}, "the_parted_bond_in_the_product": "Si–Si 2.91 Å, order 0.18", "reaction_enthalpy_at_298_K_kJ_mol": {"ωB97M-V": -224.1, "PW6B95-D3(BJ)": -215.6, "PBE0-D3(BJ)": -224.4, "r²SCAN-D4": -233.5, "range": "17.9 kJ/mol, 8% of their mean size", "signs": "agree"}, "of_which_zero_point_kJ_mol": 14.6, "reaction_entropy_at_298_K_J_mol_K": -177.7, "ωB97M-V_reaction_free_energy_at_1_bar_kJ_mol": {"100 °C": -157.6, "200 °C": -139.4, "300 °C": -121.4, "400 °C": -103.5}, "paths": [{"whole_spin": "singlet", "tries": 276, "path": "None was found, which doesn't show that the reaction is slow."}], "run_times": ["search over shapes, conformers and spins, with the learned potential OrbMol-v2, 2 runs (8 to 17 atoms): 16 to 86 s each on 4 vCPUs (Intel Xeon).", "ωB97X-D3(BJ) relaxations and vibrations, and single points in four functionals, in PySCF, 2 runs (17 to 25 atoms): 2,237 to 3,998 s each on 8 vCPUs (AMD EPYC).", "ωB97X-D3(BJ) relaxations and vibrations, and single points in four functionals, in PySCF (8 atoms): 60 s on 4 vCPUs (AMD EPYC).", "search over shapes, conformers and spins, with the learned potential OrbMol-v2 (25 atoms): 147 s on 16 vCPUs (AMD EPYC).", "search for a reaction's path, with the learned potential OrbMol-v2, 2 runs (25 atoms): 1,179 to 2,160 s each on 16 vCPUs (AMD EPYC)."]}